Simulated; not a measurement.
{"formula": "Ba3Gd(BO3)3", "space_group": "R-3", "property": "magnetic ground state among collinear orders", "method": {"name": "r²SCAN", "program": "dft", "known_error": "On compounds whose moments are Gd's in our tests, it told rightly whether a magnet has a net moment or is an antiferromagnet in 74 of 88, and gave a net moment to 14 of the 68 antiferromagnets. Its competing phases and elements may have used any of our builds. Put on one zero, their energies agreed within 0.13 meV per atom in nine of ten, but about one magnetic run in fifty ended in another state."}, "notes": ["The moments are spins alone, and a site's is that within a sphere whose radius is about 0.4 of its atom's shortest bond.", "A label such as Gd1 counts that element's sites, in the structure's order.", "The gap in r²SCAN is typically 20 to 30% too narrow, by our tests."], "caution": "Some of these results are doubtful; see the notes after them.", "structure": {"cell": {"a": 12.946, "c": 9.634}, "sites": [["Ba", "18f", 0.0403, 0.4679, 0.3092], ["Gd", "3a", 0, 0, 0], ["Gd", "3b", 0, 0, 0.5], ["B", "18f", 0.0576, 0.1956, 0.2361], ["O", "18f", 0.0067, 0.2591, 0.1875], ["O", "18f", 0.0409, 0.8815, 0.1475], ["O", "18f", 0.0532, 0.1694, 0.3766]], "relaxed_in": "r²SCAN", "starting_structure": "a guess, made by putting other elements into another crystal's structure, and relaxing or resizing it with learned potentials"}, "values": {"magnetic_order": "ferromagnetic", "kind_of_order_is_decided_in_this_method": false, "net_moment_μB_per_formula_unit": 7.0, "magnetisation_T": 0.35, "site_moments_μB": {"Gd1": 6.87, "Gd2": 6.84}, "list_of_orders": [{"order": "spins opposed in all of the Gd1–Gd2 pairs at 4.82 Å and all at 7.64 Å", "energy_meV_per_magnetic_atom": -0.1}, {"order": "spins opposed in all of the Gd1–Gd2 pairs at 4.82 Å and 1/3 at 7.64 Å", "energy_meV_per_magnetic_atom": -0.1}, {"order": "spins opposed in half of the Gd1–Gd2 pairs at 4.82 Å and half at 7.64 Å", "energy_meV_per_magnetic_atom": 0.0}, {"order": "parallel spins", "energy_meV_per_magnetic_atom": 0}]}, "ground_state": {"method": "r²SCAN", "program": "dft", "energy_above_hull_meV_per_atom": 0}, "notes_on_the_results": {"notes": ["By their coarse meshes of k-points, the list's energies can be several meV off.", "The lowest orders that were compared lie within 1 meV per magnetic atom of each other, so in this method the crystal would order only below about 10 K, if at all, unless other pairs of spins couple more strongly.", "The magnetic order is undecided, since the lowest states are too close to rank with confidence. One of them has opposed spins and no net moment, and the values are for another.", "No state is clearly lower than this one, of those found from five collinear starts. The list's distances and energies, per Gd, are from rougher runs with fewer k-points, on the structure relaxed from parallel spins. With the full k-points, and relaxed only where that promised a gain, the best other state lies 0.1 meV per Gd lower. That is so slight that parallel spins are shown by convention. The list leaves out further states, from 0.0 up."]}}